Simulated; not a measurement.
{"film": "amorphous In–Ga oxide (In:Ga = 1:5)", "defect": "one added F", "series": "Added F atoms in amorphous In–Ga oxide (In:Ga = 1:5), from site to site", "method": "Plane-wave PAW DFT in our DFT code, at the one k-point (¼, ¼, ¼) and at the film's own fixed lattice. r²SCAN found the structures, with the middle of a smooth cutoff at 330 eV in the searches and then at 540 eV. HSE06, DD-PBE0 and HISS are single points at those structures, at 510 eV. DD-PBE0 has 1/ε∞ = 0.298 of exact exchange, by the film's calculated ε∞, and HISS is a double range-separated hybrid. An even number of electrons was relaxed without spin, and then tested for a lower magnetic state in r²SCAN, but not in the hybrids. \"HSE06, relaxed\" is no single point, but has each structure converged again in HSE06. At each charge DFT relaxed starting structures about the site. Where a first round of those gave a form of the wanted sort, with an even number of electrons, a learned potential proposed more. The lowest form of that sort was taken, which needn't be the lowest in the cell. Where hops were searched, it then settled, step by step, into any lower minimum that it reaches with its charge kept, either over less than 0.2 eV or, if that minimum is no hop away, by a way no higher than its lowest hop. The film wasn't annealed about it. Only the ion F⁻ was searched, between the film's atoms or in the place of an O that it pushes out. The first starts lay within about 3.5 Å of the chosen O, and were followed wherever they relaxed to. A hop moves the defect by over 1.5 Å, or changes which anions are bonded to each other. It keeps its charge all the way, and in r²SCAN has a barrier back of at least 0.15 eV. Ways on which the charge leaves for a band weren't aimed at, and don't count. A move of under 2.5 Å counts only if the ion both loses a metal and gains one. Changing places with an O was hardly searched. A hop may only cross the void that it's in, and leaving that can take several times as much, so the lowest doesn't show how mobile it is. A hop's barrier is r²SCAN's highest saddle over the start, with no zero-point energy or correction for images. Where it has several, those within 0.1 eV of that one were tested too, and some lower ones, as where its prefactor is large. Its rate adds the waiting time over any of them that lengthens the wait by a quarter or more in some method. An untested one may still be the slowest. A rate is along that one way, and counts no time in any minimum but the start. A hop's end may fall further. A single hop may be undone, so these aren't the activation energies of diffusion. Climbing-image nudged elastic bands (NEBs) ran towards the likeliest neighbouring minima. A saddle was sought at each hump, and any that converged was relaxed down both sides, until saddles, or NEBs with no hump, joined the two ends, or a few rounds had run. The lowest hops found are given, with each sort of end in turn. Rates are from harmonic transition-state theory with quantum modes and no thermal expansion, times Skodje and Truhlar's tunnelling factor for a parabolic barrier. A prefactor is one saddle's rate divided by exp(−barrier/kT), so it includes the zero-point energy, which the barrier leaves out. Every method's rate has r²SCAN's prefactor, in which any other mode within 15 cm⁻¹ of zero counts as 15. The modes are the whole cell's, at the lower cutoff. Structures and charges are r²SCAN's. A way that was still unjoined after a few rounds of NEBs was dropped, unless those put it under every joined hop, in which case more were run. In, Ga and Zn count as bonded to O, F or N within 2.65, 2.35 and 2.5 Å, and to Cl within 0.35 more. Two anions are bonded within 2.1 Å, or 2.3 with Cl. A metal's count of O leaves out an added O₂. Its bond to O is broken or made if it passes that length by 0.15 Å on both sides.", "film's_making": "The film is modelled by 8 cubic, periodic and stoichiometric cells of 180 atoms, with no surface and no hydrogen of their own. A learned potential cooled each from a melt, at 10 K/ps from 1,900 to 700 K, at no pressure. r²SCAN relaxed the cells to zero pressure, though a cube keeps a shear stress of about 1 GPa, and aged them: it put a vacancy (neutral, and +2) or a proton at each O, or a hydride beside each metal atom, relaxed, undid that and relaxed again, and kept any form that was over 0.04 eV lower with no O–O or metal–metal bond. A wider search can still find lower ones. A sputtered or ALD film isn't made so, and its structure may differ.", "known_errors": "At 14 sites of seven such defects in two compositions, r²SCAN's search was repeated with about twice the starts and paths. Two, of F and Cl in an O's place, found lower starts and hadn't ended. Of the others' 14 lowest barriers, eight stayed within 0.05 eV, and six fell, by 3 to 23%, so a lower hop is often missed. Converged again in cells four times as large, in r²SCAN at the lower cutoff, 13 barriers moved by 0.06 eV (root mean square; 4% of their mean), and one of them by about 20%. Another, which moves 26 atoms, didn't converge there. At the same structures, 94 r²SCAN barriers, none of them O₂'s, differed in VASP by 0.05 eV (root mean square; 4% of their mean), and the oxide ion's by 9%. Against the RPA at the same structures, 131 barriers of F, Cl, N₂ and the oxide ion differed by 8% in r²SCAN, 4% in HSE06, 5% in DD-PBE0 and 14% in HISS (root mean squares, over their mean of 1.3 eV). These defects' prefactors weren't tested, and nor was the harmonic approximation.", "lab_check": "We know of no measured barrier or rate that is surely this defect's, so these values are unchecked.", "cell": {"atoms": "In12 Ga60 O108", "side_Å": 13.13, "film's_density_g/cm³": 5.5}, "site": "cell 6, site 141, an O that was chosen at random, apart from its cell's others", "charges": [{"charge": "−1", "start": {"it_is": "a fluoride ion", "its_anions": [{"atom": "F", "its_metals_(and_how_many_O_each_has)": "Ga at 1.95 Å (5 O), In at 2.30 Å (5 O)", "Bader_charge_e": -0.81}]}, "search": "21 relaxations at neighbouring places, 22 NEBs and 25 saddles, some of which may be the same", "hops": [{"hop": "F moves to another place", "its_move_Å": 2.24, "its_metals": {"kept": "none", "lost": "InGa", "gained": "InGa"}, "saddles_on_the_way": 1, "film's_change": {"furthest_move": "F by 2.24 Å", "move_over_0.5_Å": "1 F and 1 O"}, "saddle": {"its_unstable_mode_moves_most": "F", "its_anions": [{"atom": "F", "its_metals_(and_how_many_O_each_has)": "Ga at 1.90 Å (4 O)", "Bader_charge_e": -0.81}], "atoms_within_3.5_Å_of_the_moving_F_xyz": "F 0.00 0.00 0.00; Ga 1.66 -0.71 0.58; O 1.36 -1.83 -0.98; O 1.16 -0.05 2.31; In -0.40 -2.85 -0.24; O -2.36 1.57 -0.62; Ga 1.59 -0.82 -2.49; O 3.08 0.43 0.29; Ga -0.15 -1.20 2.92; O 0.70 2.91 1.20; O 2.11 0.95 -2.28; Ga -2.14 0.90 -2.31; In -1.19 3.10 0.20; O -0.20 -2.78 1.87; Ga 1.20 1.78 2.63; O -1.85 -0.67 2.79; O -2.27 -0.86 -2.49", "imaginary_wavenumber_cm⁻¹": 104}, "end": {"it_is": "a fluoride ion", "its_anions": [{"atom": "F", "its_metals_(and_how_many_O_each_has)": "Ga at 2.01 Å (4 O), In at 2.20 Å (5 O)", "Bader_charge_e": -0.79}]}, "end_over_the_start_eV": {"r²SCAN": 0.54, "HSE06": 0.53, "DD-PBE0": 0.55, "HISS": 0.59, "HSE06, relaxed": 0.52}, "barrier_eV": {"r²SCAN": 0.7, "HSE06": 0.71, "DD-PBE0": 0.74, "HISS": 0.83, "HSE06, relaxed": 0.71}, "barrier's_range_across_methods": {"eV": 0.12, "percent_of_their_mean": 17}, "zero-point_change_eV": -0.03, "rates": {"100 °C": {"prefactor_THz": 6.1, "log10_of_the_rate_per_second": {"r²SCAN": 3.3, "HSE06": 3.3, "DD-PBE0": 2.8, "HISS": 1.6, "HSE06, relaxed": 3.3}, "range_in_decades": 1.7}, "250 °C": {"prefactor_THz": 5.4, "log10_of_the_rate_per_second": {"r²SCAN": 6.0, "HSE06": 5.9, "DD-PBE0": 5.6, "HISS": 4.8, "HSE06, relaxed": 5.9}, "range_in_decades": 1.2}, "400 °C": {"prefactor_THz": 5.1, "log10_of_the_rate_per_second": {"r²SCAN": 7.4, "HSE06": 7.4, "DD-PBE0": 7.2, "HISS": 6.5, "HSE06, relaxed": 7.4}, "range_in_decades": 0.9}}}, {"hop": "F moves to another place", "its_move_Å": 3.31, "its_metals": {"kept": "none", "lost": "InGa", "gained": "Ga2"}, "saddles_on_the_way": 1, "film's_change": {"furthest_move": "F by 3.31 Å", "move_over_0.5_Å": "1 F, 1 O and 1 In", "bonds_broken": "2 In–O", "bonds_made": "1 In–O and 2 Ga–O"}, "saddle": {"its_unstable_mode_moves_most": "F", "its_anions": [{"atom": "F", "its_metals_(and_how_many_O_each_has)": "Ga at 1.88 Å (4 O)", "Bader_charge_e": -0.81}], "atoms_within_3.5_Å_of_the_moving_F_xyz": "F 0.00 0.00 0.00; Ga -1.09 0.77 -1.32; O -1.80 1.75 0.28; O 0.44 1.47 -2.26; O 2.06 -1.86 0.16; O -1.05 -0.68 -2.54; In -0.19 2.80 1.19; Ga 2.55 -1.10 -1.46; Ga 1.98 2.21 -1.45; O 3.08 0.65 -1.24; Ga -2.70 1.03 1.84; In 0.61 -3.30 0.76; O -1.43 -2.95 1.12; Ga -0.25 -2.35 -2.58; O 1.42 -1.43 -2.86", "imaginary_wavenumber_cm⁻¹": 70}, "end": {"it_is": "a fluoride ion", "its_anions": [{"atom": "F", "its_metals_(and_how_many_O_each_has)": "Ga at 1.98 Å (4 O), Ga at 2.09 Å (4 O)", "Bader_charge_e": -0.8}]}, "end_over_the_start_eV": {"r²SCAN": 0.64, "HSE06": 0.64, "DD-PBE0": 0.66, "HISS": 0.76, "HSE06, relaxed": 0.63}, "barrier_eV": {"r²SCAN": 0.83, "HSE06": 0.82, "DD-PBE0": 0.84, "HISS": 0.96, "HSE06, relaxed": 0.82}, "barrier's_range_across_methods": {"eV": 0.14, "percent_of_their_mean": 16}, "zero-point_change_eV": 0.0, "rates": {"100 °C": {"prefactor_THz": 0.46, "log10_of_the_rate_per_second": {"r²SCAN": 0.4, "HSE06": 0.6, "DD-PBE0": 0.3, "HISS": -1.3, "HSE06, relaxed": 0.6}, "range_in_decades": 1.9}, "250 °C": {"prefactor_THz": 0.42, "log10_of_the_rate_per_second": {"r²SCAN": 3.6, "HSE06": 3.7, "DD-PBE0": 3.5, "HISS": 2.4, "HSE06, relaxed": 3.7}, "range_in_decades": 1.3}, "400 °C": {"prefactor_THz": 0.41, "log10_of_the_rate_per_second": {"r²SCAN": 5.4, "HSE06": 5.5, "DD-PBE0": 5.3, "HISS": 4.4, "HSE06, relaxed": 5.5}, "range_in_decades": 1.0}}}], "barriers_of_the_other_hops_that_were_found,_in_r²SCAN_at_the_lower_cutoff_eV": [1.07, 1.7, 1.97, 2.13, 2.46]}], "note_on_the_runs": "A run of rough relaxations has up to four, with the time of all and the steps of the longest.", "run_times": ["rough r²SCAN relaxations of a search, in our DFT code, 6 runs (181 atoms): 146 to 1,576 s each on 4 vCPUs (AMD EPYC, Intel Xeon).", "rough r²SCAN bands, with their saddles and descents, in our DFT code, 22 runs (181 atoms): 533 to 4,529 s each on 4 vCPUs (AMD EPYC, AMD EPYC 9755, Intel Xeon).", "r²SCAN saddle search and single point, in our DFT code, 2 runs (181 atoms): 315 to 431 s each on 8 vCPUs (AMD EPYC 9755, Intel Xeon 6975P-C).", "single points in HSE06, DD-PBE0, HISS, with the search for lower states, in our DFT code, 4 runs (181 atoms): 40 to 51 s each on one H100.", "HSE06 saddle search and single point, in our DFT code, 2 runs (181 atoms): 27 to 29 s each on one H100.", "r²SCAN relaxation and single point, in our DFT code, 2 runs (181 atoms): 317 to 339 s each on 8 vCPUs (AMD EPYC 9755).", "HSE06 relaxation and single point, in our DFT code, 2 runs (181 atoms): 23 to 24 s each on one H100.", "the whole cell's rough r²SCAN force constants, by finite differences, in our DFT code, 3 runs (181 atoms): 235 to 251 s each on one H100."]}